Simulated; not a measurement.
{"formula": "Ca2Bi2O7", "space_group": "Imma", "property": "elastic stiffness", "method": {"name": "r²SCAN, from the stresses under strains of about 1% with the atoms relaxed, at 0 K", "program": "dft", "known_error": "In our tests of r²SCAN on semiconductors and insulators without moments, the bulk modulus was typically 6% from the measured one (167 crystals), and the shear modulus 4%, mostly too high (57)."}, "notes": ["The constants are the independent ones, in Voigt's notation, with x along a and y in the plane of a and b.", "The first three moduli are a polycrystal's, as Hill's means of Reuss's and Voigt's bounds, and they give the sound speeds and the Debye temperature. The hydrostatic bulk modulus is a single crystal's, in the limit of zero pressure. The minimum conductivity is Cahill's estimate of what vibrations alone would carry in the same solid fully disordered, at high temperature, and isn't the crystal's.", "An elastically stable crystal can still have unstable vibrations.", "The values leave out spin–orbit coupling."], "values": {"bulk_modulus_GPa": 122, "shear_modulus_GPa": 69.2, "young_modulus_GPa": 174, "poisson_ratio": 0.26, "elastically_stable": true, "elastic_constants_GPa": {"C11": 238, "C12": 85.3, "C13": 67.6, "C22": 202, "C23": 75.6, "C33": 201, "C44": 73.4, "C55": 62.5, "C66": 74.4}, "density_g_per_cm3": 6.52, "hydrostatic_bulk_modulus_GPa": 121, "bulk_modulus_bounds_GPa": [121, 122], "shear_modulus_bounds_GPa": [68.8, 69.5], "universal_anisotropy_index": 0.06, "bulk_over_shear_modulus": 1.76, "young_moduli_along_x_y_z_GPa": [195, 157, 166], "linear_compressibilities_along_x_y_z_per_TPa": [2.3, 2.8, 3.15], "longitudinal_sound_speed_km_per_s": 5.73, "transverse_sound_speed_km_per_s": 3.26, "mean_sound_speed_km_per_s": 3.62, "debye_temperature_K": 446, "minimum_lattice_thermal_conductivity_W_per_m_K": 1.2}, "structure": {"cell": {"a": 7.655, "b": 10.629, "c": 7.642}, "sites": [["Ca", "4a", 0, 0, 0], ["Ca", "4c", 0.25, 0.25, 0.25], ["Bi", "4b", 0, 0, 0.5], ["Bi", "4d", 0.25, 0.25, 0.75], ["O", "4e", 0, 0.25, 0.8531], ["O", "8h", 0, 0.0971, 0.2641], ["O", "16j", 0.2177, 0.1182, 0.5525]], "relaxed_in": "r²SCAN", "starting_structure": "a guess, made by putting other elements into another crystal's structure, and relaxing or resizing it with learned potentials"}, "ground_state": {"method": "r²SCAN", "program": "dft", "energy_above_hull_meV_per_atom": 0, "magnetic_order": "none"}, "notes_on_the_results": {"notes": ["The remaining notes are on the crystal's structure and ground state.", "At its size, the gap in r²SCAN is typically 20 to 40% too narrow, by our tests, and can be under half the real one."]}, "run_times": {"this_property": ["r²SCAN relaxation in a fixed cell for the elastic constants, 7 runs (22 atoms, 4×4×4 k-mesh): from 10 s (2 steps) to 17 s (4 steps) on 16 vCPUs (AMD EPYC), summing to 1.7 min."]}}